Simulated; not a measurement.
{"material": "F-43m CdSe(100) on Fm-3m LaP(100)", "family": "junctions of semiconductors and insulators", "design": {"substrate": "LaP", "film": "CdSe F-43m", "fit": 1}, "method": "One abrupt interface between two stoichiometric slabs in vacuum, at 0 K, with the film strained to the substrate. Indices are on the axes of each space group's standard setting. Each crystal was relaxed beforehand in r²SCAN+rVV10 in VASP. The learned potential PET-MAD ranked its faces and endings, and with D3 chose the arrangement, and but for magnetic metals and some other magnets set the film's thinning and inner displacements and each slab's far face, which DFT holds as they are. r²SCAN+rVV10 in our DFT code (PAW, 480 eV, dipole correction) relaxed up to 6 Å on each side of the interface, and the same atoms of each slab alone, for up to three pairs of endings. The values are those of the pair with the highest work of separation less the cost of its two cuts, which is the potential's less what the bare slabs gain in DFT. Band edges are those of the unstrained bulk crystals in HSE06, plus any spin–orbit shift from r²SCAN in VASP, lined up by the atoms' potentials in each slab's middle, and followed to the interface along any field there.", "check_against_measurements": {"summary": "The valence offsets were compared with published measurements on 103 pairs, whatever face was measured, and the conduction offsets on 40, many of them derived from measured gaps. They were 0.91 and 0.93 eV off (root mean square). Half of the valence offsets were within 0.38 eV, but 19 missed by over 1 eV, and the worst by 3.9 eV. Sorted afterwards, those with a face that is said to be made neutral by a partly filled plane, or with a warning of a field, did no better than predicting no change, and those with a gap of over 6 eV were about 1.2 eV off. The work and the dipole are unchecked. About a fifth of the library was added after this comparison: most of its magnets, ordered alloys and semimetals, every crystal of over 24 atoms, and those with Pr, Nd or a noble gas.", "properties": {"valence offset": {"bar": "missed, with a mean error in a change of 0.92 eV, against a bar of 0.35 and 1.76 for predicting no change", "least_change_taken_as_resolved": "0.95 eV"}, "conduction offset": {"bar": "missed, with a mean error in a change of 0.70 eV, against a bar of 0.35 and 1.42 for predicting no change", "least_change_taken_as_resolved": "0.95 eV"}}}, "known_limit": "Our DFT code often warns that a k-mesh, which is shifted off Γ, lacks the crystal's symmetry. For 107 bulk crystals with that warning, the HSE06 gaps were within 0.1 eV of VASP's. Its effect on the slabs is untested.", "warnings": ["Nothing tests how far the two crystals would react in time, or whether this interface could be grown. Other faces, endings or oxygen contents can give very different values."], "caution": "Some of these results are doubtful; see the notes after them.", "substrate": {"formula": "LaP", "space_group": "Fm-3m", "lattice_lengths_A": [6.05, 6.05, 6.05], "face": "(100)", "cells_in_the_ending": 1, "outer_planes_before_relaxing": "LaP, LaP at 3.0 Å", "on_the_relaxed_bare_face": "each element's outermost atom lies at a depth of 0.0 Å for P and 0.0 Å for La", "hse06_gap_eV": 0.07, "r2scan_rvv10_gap_without_spin_orbit_coupling_eV": 0.05, "spin_orbit_coupling_included": true, "bare_ionisation_energy_eV": 3.99, "bare_electron_affinity_eV": 3.92}, "film": {"formula": "CdSe", "space_group": "F-43m", "lattice_lengths_A": [6.111, 6.111, 6.111], "face": "(100)", "cells_in_the_ending": 2, "outer_planes_before_relaxing": "Cd, Se₂ at 1.5 Å", "on_the_relaxed_bare_face": "each element's outermost atom lies at a depth of 0.0 Å for Cd and 0.1 Å for Se", "note": "The lattice lengths are the unstrained crystal's, and the bare levels the strained film's.", "hse06_gap_eV": 1.39, "r2scan_rvv10_gap_without_spin_orbit_coupling_eV": 1.01, "spin_orbit_coupling_included": true, "bare_ionisation_energy_eV": 5.79, "bare_electron_affinity_eV": 4.4}, "fit": "2 cells of CdSe(100) on 2 of LaP(100), with [001] along [001], in 36.6 Å² and 64 atoms; the film is strained by −1.0% and −1.0% in the plane and +1.5% along its normal", "values": {"valence_offset_eV": -0.92, "conduction_offset_eV": 0.4, "work_of_separation_J_per_m2": 0.97, "shortest_distance_across_A": 2.57, "interface_dipole_eV": 0.88, "alignment": "straddling (type I), with the lower conduction edge in LaP and the higher valence edge in LaP"}, "standard_errors": {}, "definitions": {"valence_offset_eV": "The film's valence edge less the substrate's.", "conduction_offset_eV": "The film's conduction edge less the substrate's.", "work_of_separation_J_per_m2": "The energy to part the interface into two relaxed slabs, with the film still strained.", "shortest_distance_across_A": "The shortest distance between an atom of the substrate and one of the film.", "interface_dipole_eV": "How far joining raises the film's levels against the substrate's, from where a common vacuum level puts them."}, "search": ["the learned potential PET-MAD, with D3's dispersion, relaxed 32 placings of 2 pairs of endings, and has a work of separation of 0.99 J/m² for this one", "LaP ends, before relaxing and in one cell of its face, in LaP, LaP at 3.0 Å", "CdSe(100) is made neutral by a partly filled outer plane, and ends, before relaxing and in 2 cells of its face, in Cd, Se₂ at 1.5 Å"], "other_endings": ["in the same DFT with CdSe ending in Se, Cd₂ at 1.5 Å, which ranks 0.37 J/m² behind: valence offset −0.37 eV, conduction offset +0.94 eV, dipole +2.77 eV and work of separation 0.90 J/m², with a bare ionisation energy of 7.13 eV for CdSe and Se–P nearest across (its joined cell's furthest atom, of Cd, moved 0.98 Å)"], "bonding": "shortest distance across 2.57 Å (Cd–P, the film's atom first); contacts within 1.17 times their covalent radii and 0.7 Å of both atoms' shortest: Cd–P 2.7 per nm² at 2.57 Å, Se–La 5.5 per nm² at 3.16 Å", "structure": {"cell_A": [[4.278, 4.278, 0.0], [-4.278, 4.278, 0.0], [0.0, 0.0, 60.48]], "symbols": "La P La P La P La P La P La P La P La P La P La P La P La P La P La P La P La P Cd Se Se Cd Cd Se Se Cd Cd Se Se Cd Cd Se Se Cd Cd Se Se Cd Cd Se Se Cd Cd Se Se Cd Cd Se Se Cd", "substrate_atoms": 32, "positions_from_the_learned_potential_A": [[2.14, 2.15, 7.29], [-0.0, 0.01, 7.24], [0.0, 0.01, 10.23], [2.13, 2.14, 10.2], [2.14, 2.14, 13.21], [0.0, 0.0, 13.21], [0.0, 0.0, 16.24], [2.14, 2.14, 16.24], [2.14, 2.14, 19.26], [0.0, 0.0, 19.26], [0.0, 0.0, 22.29], [2.14, 2.14, 22.29], [2.14, 2.15, 25.29], [-4.26, 4.28, 25.29], [-4.22, 4.25, 28.28], [2.13, 2.23, 28.2], [-2.14, 2.15, 7.29], [-0.0, 4.29, 7.24], [0.0, 4.29, 10.23], [2.13, 6.42, 10.2], [-2.14, 2.14, 13.21], [0.0, 4.28, 13.21], [0.0, 4.28, 16.24], [-2.14, 2.14, 16.24], [-2.14, 2.14, 19.26], [0.0, 4.28, 19.26], [0.0, 4.28, 22.29], [-2.14, 2.14, 22.29], [2.14, 6.4, 25.26], [-0.02, 4.28, 25.29], [-0.05, 4.25, 28.28], [2.13, 6.35, 28.24], [-2.13, 4.73, 53.24], [2.14, 2.9, 53.11], [-2.13, 2.29, 53.12], [0.0, 2.59, 51.53], [0.01, 6.86, 51.54], [-0.01, 4.73, 49.97], [0.01, 0.45, 49.96], [-2.14, 4.72, 48.42], [2.14, 4.72, 48.42], [2.14, 2.58, 46.87], [-2.14, 2.58, 46.87], [0.0, 2.58, 45.32], [0.0, 6.86, 45.32], [0.0, 4.72, 43.77], [0.0, 0.44, 43.77], [-2.14, 4.72, 42.22], [2.14, 4.72, 42.22], [2.14, 2.58, 40.67], [-2.14, 2.58, 40.67], [0.0, 2.58, 39.12], [0.0, 6.86, 39.12], [0.0, 4.72, 37.57], [0.0, 0.44, 37.57], [-2.14, 4.72, 36.02], [2.14, 4.72, 36.02], [2.14, 2.59, 34.49], [-2.14, 2.57, 34.43], [0.06, 2.66, 32.93], [-0.05, 6.93, 32.93], [-0.25, 4.76, 31.36], [0.24, 0.48, 31.37], [2.13, 5.37, 30.63]], "relaxed_positions_A": [[2.14, 2.15, 7.29], [-0.0, 0.01, 7.24], [0.0, 0.01, 10.23], [2.13, 2.14, 10.2], [2.14, 2.14, 13.21], [0.0, 0.0, 13.21], [0.0, 0.0, 16.24], [2.14, 2.14, 16.24], [2.14, 2.14, 19.26], [0.0, 0.0, 19.26], [0.0, 0.0, 22.29], [2.14, 2.14, 22.29], [2.14, 2.14, 25.31], [-4.26, 4.27, 25.31], [-4.23, 4.27, 28.3], [2.14, 2.23, 28.23], [-2.14, 2.15, 7.29], [-0.0, 4.29, 7.24], [0.0, 4.29, 10.23], [2.13, 6.42, 10.2], [-2.14, 2.14, 13.21], [0.0, 4.28, 13.21], [0.0, 4.28, 16.24], [-2.14, 2.14, 16.24], [-2.14, 2.14, 19.26], [0.0, 4.28, 19.26], [0.0, 4.28, 22.29], [-2.14, 2.14, 22.29], [2.14, 6.39, 25.28], [-0.02, 4.27, 25.31], [-0.05, 4.27, 28.3], [2.14, 6.37, 28.28], [-2.14, 4.73, 53.28], [2.14, 2.9, 53.15], [-2.13, 2.29, 53.16], [-0.0, 2.58, 51.57], [0.01, 6.86, 51.58], [-0.01, 4.73, 50.0], [0.01, 0.45, 50.0], [-2.14, 4.72, 48.46], [2.14, 4.72, 48.46], [2.14, 2.58, 46.91], [-2.14, 2.58, 46.91], [-0.0, 2.58, 45.36], [-0.0, 6.86, 45.36], [-0.0, 4.72, 43.81], [-0.0, 0.44, 43.81], [-2.14, 4.72, 42.26], [2.14, 4.72, 42.26], [2.14, 2.58, 40.71], [-2.14, 2.58, 40.71], [-0.0, 2.58, 39.16], [-0.0, 6.86, 39.16], [-0.0, 4.72, 37.61], [-0.0, 0.44, 37.61], [-2.14, 4.72, 36.06], [2.14, 4.72, 36.06], [2.14, 2.59, 34.55], [-2.14, 2.57, 34.48], [0.06, 2.65, 32.96], [-0.06, 6.92, 32.97], [-0.24, 4.75, 31.42], [0.24, 0.47, 31.42], [2.14, 5.44, 30.68]], "largest_force_eV_per_A": 0.043}, "notes_on_the_results": {"warnings": ["r²SCAN all but closes LaP's gap, so its edges are less sure.", "CdSe's bare levels, and so the dipole, are those of its partly filled plane, and may be far from a real surface's. So may the line-up, where the crystals hardly bond.", "Alone, the slab of CdSe has rearranged, moving an atom of Cd by 1.4 Å. Its bare levels are that slab's, and the work is measured against it."]}, "run_times": ["structure search with the learned potential PET-MAD and D3 (64 atoms): 108 s on 16 vCPUs (AMD EPYC).", "r²SCAN+rVV10 potentials and edges of a bulk crystal in our DFT code, 2 runs (2 atoms): 5 to 6 s each on 16 vCPUs (AMD EPYC, Intel Xeon).", "HSE06 band edges of a bulk crystal in our DFT code, 2 runs (2 atoms): 6 to 11 s each on 16 vCPUs (AMD EPYC, Intel Xeon).", "r²SCAN+rVV10 relaxation of a slab in our DFT code, 5 runs (32 to 64 atoms): 34 to 444 s each on 16 vCPUs (Intel Xeon).", "r²SCAN+rVV10 single point of a slab in our DFT code, 5 runs (32 to 64 atoms): 17 to 174 s each on 16 vCPUs (AMD EPYC, Intel Xeon)."]}